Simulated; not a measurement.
{"material": "Pmc2₁ ScAlN₂(100) [wurtzite (11-20)] on Cm ScAl₃N₄(010) [wurtzite (11-20)]", "family": "junctions of semiconductors and insulators", "design": {"substrate": "ScAl3N4", "film": "ScAlN2", "fit": 1}, "method": "One abrupt interface between two stoichiometric slabs in vacuum, at 0 K, with the film strained to the substrate. Indices are on the axes of each space group's standard setting. Each crystal was relaxed beforehand in r²SCAN+rVV10 in VASP. The learned potential PET-MAD ranked its faces and endings, and with D3 chose the arrangement, and but for magnetic metals and some other magnets set the film's thinning and inner displacements and each slab's far face, which DFT holds as they are. r²SCAN+rVV10 in our DFT code (PAW, 480 eV, dipole correction) relaxed up to 6 Å on each side of the interface, and the same atoms of each slab alone, for up to three pairs of endings. The values are those of the pair with the highest work of separation less the cost of its two cuts, which is the potential's less what the bare slabs gain in DFT. Band edges are those of the unstrained bulk crystals in HSE06, plus any spin–orbit shift from r²SCAN in VASP, lined up by the atoms' potentials in each slab's middle, and followed to the interface along any field there.", "check_against_measurements": {"summary": "The valence offsets were compared with published measurements on 103 pairs, whatever face was measured, and the conduction offsets on 40, many of them derived from measured gaps. They were 0.91 and 0.93 eV off (root mean square). Half of the valence offsets were within 0.38 eV, but 19 missed by over 1 eV, and the worst by 3.9 eV. Sorted afterwards, those with a face that is said to be made neutral by a partly filled plane, or with a warning of a field, did no better than predicting no change, and those with a gap of over 6 eV were about 1.2 eV off. The work and the dipole are unchecked. About a fifth of the library was added after this comparison: most of its magnets, ordered alloys and semimetals, every crystal of over 24 atoms, and those with Pr, Nd or a noble gas.", "properties": {"valence offset": {"bar": "missed, with a mean error in a change of 0.92 eV, against a bar of 0.35 and 1.76 for predicting no change", "least_change_taken_as_resolved": "0.95 eV"}, "conduction offset": {"bar": "missed, with a mean error in a change of 0.70 eV, against a bar of 0.35 and 1.42 for predicting no change", "least_change_taken_as_resolved": "0.95 eV"}}}, "known_limit": "Our DFT code often warns that a k-mesh, which is shifted off Γ, lacks the crystal's symmetry. For 107 bulk crystals with that warning, the HSE06 gaps were within 0.1 eV of VASP's. Its effect on the slabs is untested.", "warnings": ["Under this face, ScAlN₂'s ordered cell has planes with unlike shares of Sc and Al, where a random alloy's are alike. So its bare levels and the values belong to this ordering and ending, and needn't be the alloy's.", "ScAl₃N₄ is a small ordered cell, which stands for a crystal whose mixed atoms are usually disordered. Its gap and band edges may differ from a random one's by a few tenths of an eV.", "ScAlN₂ is a small ordered cell, which stands for a crystal whose mixed atoms are usually disordered. Its gap and band edges may differ from a random one's by a few tenths of an eV.", "Nothing tests how far the two crystals would react in time, or whether this interface could be grown. Other faces, endings or oxygen contents can give very different values."], "substrate": {"formula": "ScAl3N4", "space_group": "Cm", "lattice_lengths_A": [11.554, 3.202, 5.592], "face": "(010)", "cells_in_the_ending": 1, "outer_planes_before_relaxing": "ScAl₃N₄, ScAl₃N₄ at 1.6 Å", "on_the_relaxed_bare_face": "each element's outermost atom lies at a depth of 0.0 Å for Sc, 0.1 Å for N and 0.4 Å for Al", "hse06_gap_eV": 5.04, "r2scan_rvv10_gap_without_spin_orbit_coupling_eV": 4.23, "spin_orbit_coupling_included": false, "bare_ionisation_energy_eV": 6.02, "bare_electron_affinity_eV": 0.98}, "film": {"formula": "ScAlN2", "space_group": "Pmc2_1", "lattice_lengths_A": [3.322, 5.916, 4.934], "face": "(100)", "cells_in_the_ending": 1, "outer_planes_before_relaxing": "Al₂N₂, Sc₂N₂ at 1.7 Å", "on_the_relaxed_bare_face": "each element's outermost atom lies at a depth of 0.0 Å for N, 0.3 Å for Al and 1.7 Å for Sc", "note": "The lattice lengths are the unstrained crystal's, and the bare levels the strained film's.", "hse06_gap_eV": 4.21, "r2scan_rvv10_gap_without_spin_orbit_coupling_eV": 3.37, "spin_orbit_coupling_included": false, "bare_ionisation_energy_eV": 6.86, "bare_electron_affinity_eV": 2.65}, "fit": "4 cells of ScAlN₂(100) on 2 of ScAl₃N₄(010), with [012] along [001], in 113.1 Å² and 384 atoms; the film is strained by +0.4% and −3.6% in the plane and +1.8% along its normal", "values": {"valence_offset_eV": 0.24, "conduction_offset_eV": -0.59, "work_of_separation_J_per_m2": 1.85, "shortest_distance_across_A": 1.82, "interface_dipole_eV": 1.08, "alignment": "straddling (type I), with the lower conduction edge in ScAlN₂ and the higher valence edge in ScAlN₂"}, "standard_errors": {}, "definitions": {"valence_offset_eV": "The film's valence edge less the substrate's.", "conduction_offset_eV": "The film's conduction edge less the substrate's.", "work_of_separation_J_per_m2": "The energy to part the interface into two relaxed slabs, with the film still strained.", "shortest_distance_across_A": "The shortest distance between an atom of the substrate and one of the film.", "interface_dipole_eV": "How far joining raises the film's levels against the substrate's, from where a common vacuum level puts them."}, "search": ["the learned potential PET-MAD, with D3's dispersion, relaxed 64 placings of 2 pairs of endings, and has a work of separation of 1.90 J/m² for this one", "ScAl₃N₄ ends, before relaxing and in one cell of its face, in ScAl₃N₄, ScAl₃N₄ at 1.6 Å", "ScAlN₂ ends, before relaxing and in one cell of its face, in Al₂N₂, Sc₂N₂ at 1.7 Å", "ScAl₃N₄'s indices are on its ordered cell's axes, and its (010) is the (11-20) face of its parent wurtzite", "ScAlN₂'s indices are on its ordered cell's axes, and its (100) is the (11-20) face of its parent wurtzite"], "other_endings": ["in the same DFT with ScAlN₂ ending in Sc₂N₂, Al₂N₂ at 1.7 Å, which ranks 0.37 J/m² behind: valence offset +1.40 eV, conduction offset +0.57 eV, dipole −0.69 eV and work of separation 1.48 J/m², with a bare ionisation energy of 3.93 eV for ScAlN₂ and N–Al nearest across (its joined cell's furthest atom, of N, moved 1.44 Å; less sure, for states deep in a bare slab's gap and a rearranged joined cell)"], "bonding": "shortest distance across 1.82 Å (N–Al, the film's atom first); contacts within 1.17 times their covalent radii and 0.7 Å of both atoms' shortest: N–Al 3.5 per nm² at 1.82–1.99 Å, Al–N 5.3 per nm² at 1.86–2.06 Å, N–Sc 2.7 per nm² at 2.25–2.33 Å, Al–Al 1.8 per nm² at 2.44 Å, Al–Sc 0.9 per nm² at 2.63 Å", "structure": {"cell_A": [[-11.184, 0.0, 0.0], [-5.592, -10.111, 0.0], [0.0, 0.0, 51.2]], "symbols": "Sc Al Al Al N N N N Sc Al Al Al N N N N Sc Al Al Al N N N N Sc Al Al Al N N N N Sc Al Al Al N N N N Sc Al Al Al N N N N Sc Al Al Al N N N N Sc Al Al Al N N N N Sc Al Al Al N N N N Sc Al Al Al N N N N Sc Al Al Al N N N N Sc Al Al Al N N N N Sc Al Al Al N N N N Sc Al Al Al N N N N Sc Al Al Al N N N N Sc Al Al Al N N N N Sc Al Al Al N N N N Sc Al Al Al N N N N Sc Al Al Al N N N N Sc Al Al Al N N N N Sc Al Al Al N N N N Sc Al Al Al N N N N Sc Al Al Al N N N N Sc Al Al Al N N N N Sc Sc N N Al Al N N Sc Sc N N Al Al N N Sc Sc N N Al Al N N Sc Sc N N Al Al N N Sc Sc N N Al Al N N Sc Sc N N Al Al N N Sc Sc N N Al Al N N Sc Sc N N Al Al N N Sc Sc N N Al Al N N Sc Sc N N Al Al N N Sc Sc N N Al Al N N Sc Sc N N Al Al N N Sc Sc N N Al Al N N Sc Sc N N Al Al N N Sc Sc N N Al Al N N Sc Sc N N Al Al N N Sc Sc N N Al Al N N Sc Sc N N Al Al N N Sc Sc N N Al Al N N Sc Sc N N Al Al N N Sc Sc N N Al Al N N Sc Sc N N Al Al N N Sc Sc N N Al Al N N Sc Sc N N Al Al N N", "substrate_atoms": 192, "positions_from_the_learned_potential_A": [[-8.47, -5.12, 6.51], [-6.7, -7.4, 7.09], [-8.17, -9.98, 6.96], [-6.78, -2.45, 6.99], [-6.54, -5.64, 6.79], [-8.33, -8.18, 6.87], [-6.63, -0.71, 6.59], [-8.41, -3.18, 6.87], [-11.16, -0.05, 8.18], [-9.32, -2.51, 8.33], [-11.2, -5.01, 8.28], [-9.35, -7.56, 8.33], [-9.18, -0.6, 8.32], [-11.18, -3.05, 8.34], [-9.46, -5.7, 8.2], [-11.18, -8.08, 8.38], [-8.41, -5.07, 9.86], [-6.5, -7.5, 9.97], [-8.34, -10.08, 9.93], [-6.55, -2.51, 9.95], [-6.41, -5.59, 9.93], [-8.36, -8.1, 9.93], [-6.6, -0.63, 9.86], [-8.4, -2.99, 9.95], [-11.18, -0.0, 11.52], [-9.28, -2.43, 11.52], [-11.15, -5.0, 11.52], [-9.32, -7.57, 11.52], [-9.19, -0.53, 11.52], [-11.14, -3.04, 11.52], [-9.43, -5.7, 11.52], [-11.18, -8.03, 11.52], [-8.39, -5.06, 13.12], [-6.48, -7.49, 13.12], [-8.35, -10.06, 13.12], [-6.53, -2.51, 13.12], [-6.39, -5.58, 13.12], [-8.35, -8.1, 13.12], [-6.63, -0.64, 13.12], [-8.39, -2.98, 13.12], [-11.18, -0.0, 14.72], [-9.28, -2.43, 14.72], [-11.15, -5.0, 14.72], [-9.32, -7.57, 14.72], [-9.19, -0.53, 14.72], [-11.14, -3.04, 14.72], [-9.43, -5.7, 14.72], [-11.18, -8.03, 14.72], [-8.39, -5.06, 16.32], [-6.48, -7.49, 16.32], [-8.35, -10.06, 16.32], [-6.53, -2.51, 16.32], [-6.39, -5.58, 16.32], [-8.35, -8.1, 16.32], [-6.63, -0.64, 16.32], [-8.39, -2.98, 16.32], [-11.18, -0.0, 17.92], [-9.28, -2.43, 17.92], [-11.15, -5.0, 17.92], [-9.32, -7.57, 17.92], [-9.19, -0.53, 17.92], [-11.14, -3.04, 17.92], [-9.43, -5.7, 17.92], [-11.18, -8.03, 17.92], [-8.41, -5.08, 19.57], [-6.5, -7.5, 19.51], [-8.34, -10.09, 19.52], [-6.52, -2.5, 19.46], [-6.41, -5.59, 19.51], [-8.37, -8.11, 19.52], [-6.64, -0.63, 19.51], [-8.37, -3.01, 19.43], [-5.6, -10.1, 21.19], [-9.28, -2.44, 20.95], [-11.17, -5.09, 21.15], [-9.33, -7.58, 21.1], [-9.23, -0.53, 21.04], [-11.12, -3.14, 21.06], [-9.43, -5.72, 21.24], [-11.21, -7.99, 21.14], [-8.51, -5.1, 22.93], [-6.54, -7.55, 22.8], [-2.72, -0.07, 22.66], [-6.51, -2.34, 22.44], [-6.56, -5.59, 22.69], [-8.4, -8.23, 22.67], [-6.73, -0.49, 22.61], [-8.21, -3.06, 22.39], [-11.35, -0.39, 24.43], [-9.16, -2.31, 23.69], [-11.01, -5.22, 24.35], [-9.67, -7.96, 24.06], [-9.4, -0.62, 24.06], [-10.55, -3.38, 24.02], [-9.4, -6.23, 24.61], [-11.52, -8.24, 24.36], [-2.88, -5.12, 6.51], [-12.29, -7.4, 7.09], [-13.76, -9.98, 6.96], [-12.37, -2.45, 6.99], [-12.13, -5.64, 6.79], [-13.92, -8.18, 6.87], [-1.04, -0.71, 6.59], [-2.81, -3.18, 6.87], [-5.57, -0.05, 8.18], [-3.72, -2.51, 8.33], [-5.61, -5.01, 8.28], [-14.95, -7.56, 8.33], [-3.59, -0.6, 8.32], [-5.59, -3.05, 8.34], [-3.86, -5.7, 8.2], [-5.59, -8.08, 8.38], [-2.82, -5.07, 9.86], [-12.09, -7.5, 9.97], [-13.94, -10.08, 9.93], [-12.14, -2.51, 9.95], [-12.0, -5.59, 9.93], [-13.96, -8.1, 9.93], [-1.01, -0.63, 9.86], [-2.81, -2.99, 9.95], [-5.59, -0.0, 11.52], [-3.69, -2.43, 11.52], [-5.56, -5.0, 11.52], [-14.91, -7.57, 11.52], [-3.59, -0.53, 11.52], [-5.55, -3.04, 11.52], [-3.83, -5.7, 11.52], [-5.59, -8.03, 11.52], [-13.98, -5.06, 13.12], [-12.07, -7.49, 13.12], [-13.94, -10.06, 13.12], [-12.12, -2.51, 13.12], [-11.98, -5.58, 13.12], [-13.94, -8.1, 13.12], [-1.04, -0.64, 13.12], [-2.79, -2.98, 13.12], [-5.59, -0.0, 14.72], [-3.69, -2.43, 14.72], [-5.56, -5.0, 14.72], [-14.91, -7.57, 14.72], [-3.59, -0.53, 14.72], [-5.55, -3.04, 14.72], [-3.83, -5.7, 14.72], [-5.59, -8.03, 14.72], [-13.98, -5.06, 16.32], [-12.07, -7.49, 16.32], [-13.94, -10.06, 16.32], [-12.12, -2.51, 16.32], [-11.98, -5.58, 16.32], [-13.94, -8.1, 16.32], [-1.04, -0.64, 16.32], [-2.79, -2.98, 16.32], [-5.59, -0.0, 17.92], [-3.69, -2.43, 17.92], [-5.56, -5.0, 17.92], [-14.91, -7.57, 17.92], [-3.59, -0.53, 17.92], [-5.55, -3.04, 17.92], [-3.83, -5.7, 17.92], [-5.59, -8.03, 17.92], [-2.82, -5.08, 19.57], [-12.09, -7.48, 19.51], [-13.95, -10.04, 19.5], [-12.11, -2.52, 19.5], [-12.0, -5.59, 19.52], [-13.97, -8.07, 19.54], [-1.01, -0.64, 19.55], [-2.77, -3.0, 19.5], [-11.17, -10.05, 21.09], [-3.67, -2.5, 21.09], [-5.62, -5.01, 21.12], [-14.99, -7.5, 21.11], [-3.6, -0.6, 21.1], [-5.52, -3.05, 20.99], [-3.86, -5.63, 21.25], [-5.65, -8.01, 21.14], [-2.94, -5.11, 23.0], [-12.21, -7.54, 22.73], [-14.06, -9.95, 22.68], [-12.04, -2.71, 22.67], [-12.04, -5.63, 22.81], [-14.07, -7.98, 22.72], [-1.03, -0.86, 22.72], [-2.75, -3.09, 22.74], [-5.75, -0.29, 24.42], [-3.79, -2.41, 24.2], [-5.93, -4.49, 24.15], [-15.14, -7.42, 24.22], [-3.52, -0.48, 24.26], [-5.59, -2.68, 23.98], [-4.41, -5.55, 24.62], [-5.53, -8.43, 24.19], [-7.54, -3.69, 44.68], [-7.24, -8.27, 44.69], [-5.15, -5.1, 44.57], [-9.07, -7.18, 44.56], [-5.97, -5.72, 42.98], [-15.97, -8.68, 42.98], [-7.64, -4.85, 43.02], [-6.34, -7.58, 43.02], [-7.57, -3.71, 41.29], [-7.26, -8.24, 41.29], [-5.24, -5.16, 41.27], [-9.1, -7.07, 41.27], [-6.01, -5.73, 39.6], [-4.81, -8.63, 39.6], [-7.65, -4.84, 39.6], [-6.36, -7.57, 39.6], [-7.58, -3.7, 37.91], [-7.28, -8.24, 37.91], [-5.25, -5.15, 37.91], [-9.1, -7.07, 37.91], [-6.01, -5.73, 36.22], [-4.81, -8.63, 36.22], [-7.65, -4.84, 36.22], [-6.36, -7.57, 36.22], [-7.58, -3.7, 34.53], [-7.28, -8.24, 34.53], [-5.25, -5.15, 34.53], [-9.1, -7.07, 34.53], [-6.01, -5.73, 32.84], [-4.81, -8.63, 32.84], [-7.65, -4.84, 32.84], [-6.36, -7.57, 32.84], [-7.58, -3.7, 31.15], [-7.28, -8.24, 31.14], [-5.25, -5.15, 31.15], [-9.1, -7.07, 31.15], [-5.96, -5.71, 29.46], [-4.79, -8.6, 29.48], [-7.61, -4.79, 29.36], [-6.33, -7.53, 29.53], [-7.62, -3.71, 27.57], [-7.3, -8.19, 27.91], [-4.98, -5.33, 27.9], [-9.09, -6.87, 27.69], [-5.58, -5.72, 26.22], [-5.1, -8.37, 26.16], [-7.1, -4.68, 25.73], [-6.59, -7.28, 26.31], [-10.34, -8.75, 44.68], [-4.44, -3.21, 44.69], [-2.35, -0.05, 44.57], [-6.27, -2.13, 44.56], [-3.17, -0.67, 42.98], [-13.17, -3.62, 42.98], [-10.44, -9.9, 43.02], [-3.55, -2.52, 43.02], [-10.37, -8.76, 41.29], [-4.47, -3.19, 41.29], [-2.45, -0.11, 41.27], [-6.3, -2.01, 41.27], [-3.21, -0.68, 39.6], [-2.01, -3.58, 39.6], [-10.45, -9.9, 39.6], [-3.56, -2.52, 39.6], [-10.38, -8.76, 37.91], [-4.48, -3.18, 37.91], [-2.45, -0.1, 37.91], [-6.3, -2.01, 37.91], [-3.21, -0.68, 36.22], [-2.01, -3.58, 36.22], [-10.45, -9.9, 36.22], [-3.56, -2.52, 36.22], [-10.38, -8.76, 34.53], [-4.48, -3.18, 34.53], [-2.45, -0.1, 34.53], [-6.3, -2.01, 34.53], [-3.21, -0.68, 32.84], [-2.01, -3.58, 32.84], [-10.45, -9.9, 32.84], [-3.56, -2.52, 32.84], [-10.38, -8.76, 31.15], [-4.48, -3.18, 31.14], [-2.45, -0.1, 31.15], [-6.3, -2.01, 31.15], [-3.27, -0.67, 29.51], [-1.98, -3.56, 29.55], [-10.53, -9.9, 29.47], [-3.53, -2.49, 29.5], [-10.27, -8.71, 27.8], [-4.3, -3.38, 27.82], [-2.5, -0.02, 27.87], [-6.22, -2.32, 28.1], [-3.16, -0.81, 26.16], [-13.07, -3.55, 26.41], [-10.38, -10.1, 26.41], [-3.48, -2.71, 26.03], [-14.53, -6.22, 44.68], [-8.63, -0.68, 44.69], [-12.14, -7.63, 44.57], [-16.06, -9.71, 44.56], [-12.96, -8.25, 42.98], [-6.18, -1.09, 42.98], [-14.63, -7.37, 43.02], [-13.33, -10.1, 43.02], [-14.56, -6.23, 41.29], [-8.66, -0.66, 41.29], [-12.23, -7.69, 41.27], [-16.09, -9.6, 41.27], [-13.0, -8.26, 39.6], [-6.2, -1.05, 39.6], [-14.64, -7.37, 39.6], [-13.35, -10.1, 39.6], [-14.57, -6.23, 37.91], [-8.67, -0.65, 37.91], [-12.24, -7.68, 37.91], [-16.09, -9.6, 37.91], [-13.0, -8.26, 36.22], [-6.2, -1.05, 36.22], [-14.64, -7.37, 36.22], [-13.35, -10.1, 36.22], [-14.57, -6.23, 34.53], [-8.67, -0.65, 34.53], [-12.24, -7.68, 34.53], [-16.09, -9.6, 34.53], [-13.0, -8.26, 32.84], [-6.2, -1.05, 32.84], [-14.64, -7.37, 32.84], [-13.35, -10.1, 32.84], [-14.57, -6.23, 31.15], [-8.67, -0.65, 31.14], [-12.24, -7.68, 31.15], [-16.09, -9.6, 31.15], [-12.95, -8.33, 29.44], [-6.26, -1.1, 29.56], [-14.57, -7.42, 29.44], [-7.84, -0.06, 29.31], [-14.31, -6.4, 27.7], [-8.83, -0.54, 27.48], [-12.19, -7.68, 27.73], [-16.24, -9.46, 27.72], [-12.78, -8.45, 26.0], [-6.11, -1.02, 26.91], [-14.52, -7.75, 25.95], [-7.43, -0.2, 26.05], [-11.74, -1.17, 44.68], [-11.43, -5.74, 44.69], [-9.34, -2.58, 44.57], [-13.26, -4.66, 44.56], [-10.16, -3.19, 42.98], [-8.98, -6.15, 42.98], [-11.83, -2.32, 43.02], [-10.54, -5.05, 43.02], [-11.77, -1.18, 41.29], [-11.46, -5.72, 41.29], [-9.44, -2.63, 41.27], [-13.29, -4.54, 41.27], [-10.2, -3.21, 39.6], [-9.0, -6.11, 39.6], [-11.84, -2.31, 39.6], [-10.55, -5.04, 39.6], [-11.77, -1.17, 37.91], [-11.47, -5.71, 37.91], [-9.44, -2.63, 37.91], [-13.29, -4.54, 37.91], [-10.2, -3.21, 36.22], [-9.0, -6.11, 36.22], [-11.84, -2.31, 36.22], [-10.55, -5.04, 36.22], [-11.77, -1.17, 34.53], [-11.47, -5.71, 34.53], [-9.44, -2.63, 34.53], [-13.29, -4.54, 34.53], [-10.2, -3.21, 32.84], [-9.0, -6.11, 32.84], [-11.84, -2.31, 32.84], [-10.55, -5.04, 32.84], [-11.77, -1.17, 31.15], [-11.47, -5.71, 31.14], [-9.44, -2.63, 31.15], [-13.29, -4.54, 31.15], [-10.19, -3.19, 29.41], [-8.97, -6.03, 29.46], [-11.8, -2.3, 29.45], [-10.55, -5.01, 29.44], [-0.69, -1.04, 27.84], [-11.3, -5.75, 27.67], [-9.53, -2.66, 27.52], [-13.36, -4.55, 27.99], [-10.66, -3.07, 25.96], [-8.18, -6.25, 26.02], [-12.08, -1.86, 26.02], [-11.66, -4.69, 25.96]], "relaxed_positions_A": [[-8.47, -5.12, 6.51], [-6.7, -7.4, 7.09], [-8.17, -9.98, 6.96], [-6.78, -2.45, 6.99], [-6.54, -5.64, 6.79], [-8.33, -8.18, 6.87], [-6.63, -0.71, 6.59], [-8.41, -3.18, 6.87], [-11.16, -0.05, 8.18], [-9.32, -2.51, 8.33], [-11.2, -5.01, 8.28], [-9.35, -7.56, 8.33], [-9.18, -0.6, 8.32], [-11.18, -3.05, 8.34], [-9.46, -5.7, 8.2], [-11.18, -8.08, 8.38], [-8.41, -5.07, 9.86], [-6.5, -7.5, 9.97], [-8.34, -10.08, 9.93], [-6.55, -2.51, 9.95], [-6.41, -5.59, 9.93], [-8.36, -8.1, 9.93], [-6.6, -0.63, 9.86], [-8.4, -2.99, 9.95], [-11.18, -0.0, 11.52], [-9.28, -2.43, 11.52], [-11.15, -5.0, 11.52], [-9.32, -7.57, 11.52], [-9.19, -0.53, 11.52], [-11.14, -3.04, 11.52], [-9.43, -5.7, 11.52], [-11.18, -8.03, 11.52], [-8.39, -5.06, 13.12], [-6.48, -7.49, 13.12], [-8.35, -10.06, 13.12], [-6.53, -2.51, 13.12], [-6.39, -5.58, 13.12], [-8.35, -8.1, 13.12], [-6.63, -0.64, 13.12], [-8.39, -2.98, 13.12], [-11.18, -0.0, 14.72], [-9.28, -2.43, 14.72], [-11.15, -5.0, 14.72], [-9.32, -7.57, 14.72], [-9.19, -0.53, 14.72], [-11.14, -3.04, 14.72], [-9.43, -5.7, 14.72], [-11.18, -8.03, 14.72], [-8.39, -5.06, 16.32], [-6.48, -7.49, 16.32], [-8.35, -10.06, 16.32], [-6.53, -2.51, 16.32], [-6.39, -5.58, 16.32], [-8.35, -8.1, 16.32], [-6.63, -0.64, 16.32], [-8.39, -2.98, 16.32], [-11.18, -0.0, 17.92], [-9.28, -2.43, 17.92], [-11.15, -5.0, 17.92], [-9.32, -7.57, 17.92], [-9.19, -0.53, 17.92], [-11.14, -3.04, 17.92], [-9.43, -5.7, 17.92], [-11.18, -8.03, 17.92], [-8.41, -5.09, 19.58], [-6.5, -7.5, 19.52], [-8.34, -10.09, 19.52], [-6.52, -2.5, 19.46], [-6.42, -5.6, 19.51], [-8.37, -8.11, 19.52], [-6.64, -0.62, 19.51], [-8.36, -3.02, 19.43], [-5.6, -10.11, 21.2], [-9.27, -2.44, 20.95], [-11.18, -5.08, 21.16], [-9.33, -7.58, 21.11], [-9.23, -0.53, 21.04], [-11.12, -3.13, 21.06], [-9.43, -5.73, 21.25], [-11.22, -8.0, 21.14], [-8.51, -5.11, 22.94], [-6.55, -7.56, 22.8], [-2.73, -0.07, 22.67], [-6.51, -2.35, 22.44], [-6.56, -5.6, 22.7], [-8.41, -8.24, 22.68], [-6.73, -0.49, 22.61], [-8.21, -3.07, 22.39], [-11.35, -0.4, 24.44], [-9.16, -2.31, 23.7], [-11.01, -5.22, 24.36], [-9.68, -7.97, 24.08], [-9.4, -0.62, 24.05], [-10.55, -3.38, 24.02], [-9.4, -6.24, 24.62], [-11.53, -8.24, 24.37], [-2.88, -5.12, 6.51], [-12.29, -7.4, 7.09], [-13.76, -9.98, 6.96], [-12.37, -2.45, 6.99], [-12.13, -5.64, 6.79], [-13.92, -8.18, 6.87], [-1.04, -0.71, 6.59], [-2.81, -3.18, 6.87], [-5.57, -0.05, 8.18], [-3.72, -2.51, 8.33], [-5.61, -5.01, 8.28], [-14.95, -7.56, 8.33], [-3.59, -0.6, 8.32], [-5.59, -3.05, 8.34], [-3.86, -5.7, 8.2], [-5.59, -8.08, 8.38], [-2.82, -5.07, 9.86], [-12.09, -7.5, 9.97], [-13.94, -10.08, 9.93], [-12.14, -2.51, 9.95], [-12.0, -5.59, 9.93], [-13.96, -8.1, 9.93], [-1.01, -0.63, 9.86], [-2.81, -2.99, 9.95], [-5.59, -0.0, 11.52], [-3.69, -2.43, 11.52], [-5.56, -5.0, 11.52], [-14.91, -7.57, 11.52], [-3.59, -0.53, 11.52], [-5.55, -3.04, 11.52], [-3.83, -5.7, 11.52], [-5.59, -8.03, 11.52], [-13.98, -5.06, 13.12], [-12.07, -7.49, 13.12], [-13.94, -10.06, 13.12], [-12.12, -2.51, 13.12], [-11.98, -5.58, 13.12], [-13.94, -8.1, 13.12], [-1.04, -0.64, 13.12], [-2.79, -2.98, 13.12], [-5.59, -0.0, 14.72], [-3.69, -2.43, 14.72], [-5.56, -5.0, 14.72], [-14.91, -7.57, 14.72], [-3.59, -0.53, 14.72], [-5.55, -3.04, 14.72], [-3.83, -5.7, 14.72], [-5.59, -8.03, 14.72], [-13.98, -5.06, 16.32], [-12.07, -7.49, 16.32], [-13.94, -10.06, 16.32], [-12.12, -2.51, 16.32], [-11.98, -5.58, 16.32], [-13.94, -8.1, 16.32], [-1.04, -0.64, 16.32], [-2.79, -2.98, 16.32], [-5.59, -0.0, 17.92], [-3.69, -2.43, 17.92], [-5.56, -5.0, 17.92], [-14.91, -7.57, 17.92], [-3.59, -0.53, 17.92], [-5.55, -3.04, 17.92], [-3.83, -5.7, 17.92], [-5.59, -8.03, 17.92], [-2.82, -5.09, 19.58], [-12.09, -7.48, 19.51], [-13.95, -10.03, 19.5], [-12.11, -2.52, 19.51], [-12.0, -5.59, 19.53], [-13.97, -8.06, 19.54], [-1.01, -0.64, 19.55], [-2.77, -3.02, 19.5], [-11.16, -10.07, 21.09], [-3.67, -2.5, 21.1], [-5.63, -5.01, 21.13], [-15.0, -7.5, 21.11], [-3.6, -0.61, 21.1], [-5.52, -3.05, 21.0], [-3.86, -5.63, 21.25], [-5.65, -8.02, 21.14], [-2.94, -5.13, 23.02], [-12.22, -7.54, 22.74], [-14.06, -9.95, 22.67], [-12.04, -2.71, 22.67], [-12.05, -5.63, 22.82], [-14.08, -7.98, 22.72], [-1.04, -0.86, 22.72], [-2.75, -3.1, 22.75], [-5.76, -0.3, 24.42], [-3.79, -2.41, 24.2], [-5.92, -4.5, 24.14], [-15.15, -7.44, 24.22], [-3.52, -0.48, 24.27], [-5.59, -2.69, 23.99], [-4.41, -5.56, 24.62], [-5.55, -8.44, 24.2], [-7.54, -3.69, 44.7], [-7.23, -8.26, 44.71], [-5.14, -5.1, 44.58], [-9.06, -7.18, 44.58], [-5.96, -5.72, 43.0], [-15.96, -8.67, 42.99], [-7.63, -4.84, 43.03], [-6.34, -7.57, 43.03], [-7.57, -3.7, 41.31], [-7.26, -8.24, 41.31], [-5.24, -5.16, 41.29], [-9.09, -7.06, 41.28], [-6.0, -5.73, 39.62], [-4.8, -8.63, 39.62], [-7.64, -4.84, 39.62], [-6.35, -7.57, 39.61], [-7.57, -3.7, 37.93], [-7.27, -8.23, 37.92], [-5.24, -5.15, 37.93], [-9.09, -7.07, 37.93], [-6.0, -5.73, 36.23], [-4.8, -8.63, 36.23], [-7.64, -4.84, 36.23], [-6.35, -7.57, 36.23], [-7.57, -3.7, 34.54], [-7.27, -8.23, 34.54], [-5.24, -5.15, 34.54], [-9.09, -7.07, 34.54], [-6.0, -5.73, 32.85], [-4.8, -8.63, 32.85], [-7.64, -4.84, 32.85], [-6.35, -7.57, 32.85], [-7.57, -3.7, 31.16], [-7.27, -8.23, 31.16], [-5.24, -5.15, 31.16], [-9.09, -7.07, 31.16], [-5.97, -5.7, 29.47], [-4.79, -8.59, 29.49], [-7.61, -4.78, 29.38], [-6.33, -7.52, 29.55], [-7.61, -3.71, 27.58], [-7.32, -8.18, 27.93], [-4.98, -5.32, 27.91], [-9.09, -6.87, 27.71], [-5.59, -5.71, 26.23], [-5.12, -8.38, 26.17], [-7.1, -4.67, 25.73], [-6.59, -7.26, 26.34], [-10.33, -8.74, 44.7], [-4.43, -3.21, 44.71], [-2.34, -0.05, 44.58], [-6.27, -2.12, 44.58], [-3.17, -0.66, 43.0], [-13.17, -3.62, 42.99], [-10.43, -9.9, 43.03], [-3.54, -2.52, 43.03], [-10.36, -8.76, 41.31], [-4.46, -3.18, 41.31], [-2.44, -0.1, 41.29], [-6.29, -2.01, 41.28], [-3.21, -0.68, 39.62], [-2.0, -3.58, 39.62], [-10.44, -9.89, 39.62], [-3.56, -2.51, 39.61], [-10.37, -8.75, 37.93], [-4.47, -3.18, 37.92], [-2.44, -0.09, 37.93], [-6.3, -2.01, 37.93], [-3.21, -0.68, 36.23], [-2.0, -3.58, 36.23], [-10.44, -9.89, 36.23], [-3.56, -2.51, 36.23], [-10.37, -8.75, 34.54], [-4.47, -3.18, 34.54], [-2.44, -0.09, 34.54], [-6.3, -2.01, 34.54], [-3.21, -0.68, 32.85], [-2.0, -3.58, 32.85], [-10.44, -9.89, 32.85], [-3.56, -2.51, 32.85], [-10.37, -8.75, 31.16], [-4.47, -3.18, 31.16], [-2.44, -0.09, 31.16], [-6.3, -2.01, 31.16], [-3.27, -0.66, 29.52], [-1.98, -3.55, 29.56], [-10.53, -9.89, 29.48], [-3.53, -2.48, 29.52], [-10.27, -8.72, 27.8], [-4.3, -3.38, 27.82], [-2.49, -0.02, 27.88], [-6.21, -2.32, 28.12], [-3.15, -0.81, 26.17], [-13.06, -3.55, 26.42], [-10.38, -10.12, 26.43], [-3.47, -2.71, 26.04], [-14.53, -6.22, 44.7], [-8.63, -0.68, 44.71], [-12.13, -7.63, 44.58], [-16.05, -9.71, 44.58], [-12.95, -8.24, 43.0], [-6.18, -1.09, 42.99], [-14.62, -7.37, 43.03], [-13.33, -10.1, 43.03], [-14.56, -6.23, 41.31], [-8.66, -0.66, 41.31], [-12.23, -7.69, 41.29], [-16.08, -9.59, 41.28], [-12.99, -8.26, 39.62], [-6.2, -1.05, 39.62], [-14.63, -7.36, 39.62], [-13.34, -10.1, 39.61], [-14.56, -6.22, 37.93], [-8.67, -0.65, 37.92], [-12.23, -7.68, 37.93], [-16.08, -9.59, 37.93], [-12.99, -8.26, 36.23], [-6.2, -1.05, 36.23], [-14.63, -7.36, 36.23], [-13.34, -10.1, 36.23], [-14.56, -6.22, 34.54], [-8.67, -0.65, 34.54], [-12.23, -7.68, 34.54], [-16.08, -9.59, 34.54], [-12.99, -8.26, 32.85], [-6.2, -1.05, 32.85], [-14.63, -7.36, 32.85], [-13.34, -10.1, 32.85], [-14.56, -6.22, 31.16], [-8.67, -0.65, 31.16], [-12.23, -7.68, 31.16], [-16.08, -9.59, 31.16], [-12.95, -8.33, 29.44], [-6.26, -1.09, 29.57], [-14.57, -7.41, 29.46], [-7.84, -0.06, 29.33], [-14.32, -6.39, 27.7], [-8.82, -0.54, 27.48], [-12.19, -7.68, 27.73], [-16.24, -9.46, 27.74], [-12.78, -8.45, 25.99], [-6.1, -1.03, 26.92], [-14.54, -7.76, 25.97], [-7.42, -0.21, 26.06], [-11.73, -1.16, 44.7], [-11.42, -5.74, 44.71], [-9.33, -2.57, 44.58], [-13.26, -4.65, 44.58], [-10.16, -3.19, 43.0], [-8.97, -6.15, 42.99], [-11.83, -2.31, 43.03], [-10.53, -5.04, 43.03], [-11.76, -1.17, 41.31], [-11.45, -5.71, 41.31], [-9.43, -2.63, 41.29], [-13.28, -4.54, 41.28], [-10.2, -3.2, 39.62], [-8.99, -6.1, 39.62], [-11.84, -2.31, 39.62], [-10.55, -5.04, 39.61], [-11.77, -1.17, 37.93], [-11.46, -5.71, 37.92], [-9.43, -2.62, 37.93], [-13.29, -4.54, 37.93], [-10.2, -3.2, 36.23], [-8.99, -6.1, 36.23], [-11.84, -2.31, 36.23], [-10.55, -5.04, 36.23], [-11.77, -1.17, 34.54], [-11.46, -5.71, 34.54], [-9.43, -2.62, 34.54], [-13.29, -4.54, 34.54], [-10.2, -3.2, 32.85], [-8.99, -6.1, 32.85], [-11.84, -2.31, 32.85], [-10.55, -5.04, 32.85], [-11.77, -1.17, 31.16], [-11.46, -5.71, 31.16], [-9.43, -2.62, 31.16], [-13.29, -4.54, 31.16], [-10.19, -3.18, 29.41], [-8.98, -6.02, 29.47], [-11.8, -2.29, 29.47], [-10.55, -5.01, 29.46], [-0.68, -1.03, 27.85], [-11.32, -5.75, 27.68], [-9.52, -2.65, 27.54], [-13.35, -4.55, 28.01], [-10.65, -3.06, 25.96], [-8.18, -6.25, 26.03], [-12.07, -1.85, 26.03], [-11.65, -4.69, 25.98]], "largest_force_eV_per_A": 0.041}, "run_times": ["structure search with the learned potential PET-MAD and D3 (384 atoms): 1,597 s on 16 vCPUs (AMD EPYC).", "r²SCAN+rVV10 potentials and edges of a bulk crystal in our DFT code, 2 runs (8 atoms): 4 s each on 16 vCPUs (AMD EPYC).", "HSE06 band edges of a bulk crystal in our DFT code, 2 runs (8 atoms): 5 to 8 s each on 16 vCPUs (AMD EPYC).", "r²SCAN+rVV10 relaxation of a slab in our DFT code, 5 runs (192 to 384 atoms): 85 to 1,338 s each on 16 vCPUs (AMD EPYC).", "r²SCAN+rVV10 single point of a slab in our DFT code, 5 runs (192 to 384 atoms): 41 to 341 s each on 16 vCPUs (AMD EPYC, Intel Xeon)."]}